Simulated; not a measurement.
{"material": "R-3m Bi₂Te₃(0001) on Pnnm Bi₂O₂S(110)", "family": "junctions of semiconductors and insulators", "design": {"substrate": "Bi2O2S", "film": "Bi2Te3", "fit": 1}, "method": "One abrupt interface between two stoichiometric slabs in vacuum, at 0 K, with the film strained to the substrate. Indices are on the axes of each space group's standard setting. Each crystal was relaxed beforehand in r²SCAN+rVV10 in VASP. The learned potential PET-MAD ranked its faces and endings, and with D3 chose the arrangement, and but for magnetic metals and some other magnets set the film's thinning and inner displacements and each slab's far face, which DFT holds as they are. r²SCAN+rVV10 in our DFT code (PAW, 480 eV, dipole correction) relaxed up to 6 Å on each side of the interface, and the same atoms of each slab alone, for up to three pairs of endings. The values are those of the pair with the highest work of separation less the cost of its two cuts, which is the potential's less what the bare slabs gain in DFT. Band edges are those of the unstrained bulk crystals in HSE06, plus any spin–orbit shift, lined up by the atoms' potentials in each slab's middle, and followed to the interface along any field there. The spin–orbit shifts of Bi₂O₂S and Bi₂Te₃ are HSE06's own, on that build. They're how far the whole zone's edges move, against the mean potential, when the coupling is turned on.", "check_against_measurements": {"summary": "The valence offsets were compared with published measurements on 103 pairs, whatever face was measured, and the conduction offsets on 40, many of them derived from measured gaps. They were 0.91 and 0.93 eV off (root mean square). Half of the valence offsets were within 0.38 eV, but 19 missed by over 1 eV, and the worst by 3.9 eV. Sorted afterwards, those with a face that is said to be made neutral by a partly filled plane, or with a warning of a field, did no better than predicting no change, and those with a gap of over 6 eV were about 1.2 eV off. The work and the dipole are unchecked. About a fifth of the library was added after this comparison: most of its magnets, ordered alloys and semimetals, every crystal of over 24 atoms, and those with Pr, Nd or a noble gas.", "properties": {"valence offset": {"bar": "missed, with a mean error in a change of 0.92 eV, against a bar of 0.35 and 1.76 for predicting no change", "least_change_taken_as_resolved": "0.95 eV"}, "conduction offset": {"bar": "missed, with a mean error in a change of 0.70 eV, against a bar of 0.35 and 1.42 for predicting no change", "least_change_taken_as_resolved": "0.95 eV"}}}, "known_limit": "Our DFT code often warns that a k-mesh, which is shifted off Γ, lacks the crystal's symmetry. For 107 bulk crystals with that warning, the HSE06 gaps were within 0.1 eV of VASP's. Its effect on the slabs is untested.", "warnings": ["Nothing tests how far the two crystals would react in time, or whether this interface could be grown. Other faces, endings or oxygen contents can give very different values."], "caution": "Some of these results are doubtful; see the notes after them.", "substrate": {"formula": "Bi2O2S", "space_group": "Pnnm", "lattice_lengths_A": [3.871, 11.922, 3.836], "face": "(110)", "cells_in_the_ending": 1, "outer_planes_before_relaxing": "Bi, BiO at 0.5 Å, O at 0.9 Å, S₂ at 1.6 Å", "on_the_relaxed_bare_face": "each element's outermost atom lies at a depth of 0.0 Å for Bi, 0.1 Å for O and 1.2 Å for S", "hse06_gap_eV": 1.23, "r2scan_rvv10_gap_without_spin_orbit_coupling_eV": 1.17, "spin_orbit_coupling_included": true, "bare_ionisation_energy_eV": 5.1, "bare_electron_affinity_eV": 3.88}, "film": {"formula": "Bi2Te3", "space_group": "R-3m", "lattice_lengths_A": [4.393, 4.393, 31.582], "face": "(0001)", "cells_in_the_ending": 1, "outer_planes_before_relaxing": "Te, Bi at 1.7 Å", "on_the_relaxed_bare_face": "each element's outermost atom lies at a depth of 0.0 Å for Te and 1.8 Å for Bi", "note": "The lattice lengths are the unstrained crystal's, and the bare levels the strained film's.", "hse06_gap_eV": 0.08, "r2scan_rvv10_gap_without_spin_orbit_coupling_eV": 0.72, "spin_orbit_coupling_included": true, "bare_ionisation_energy_eV": 5.23, "bare_electron_affinity_eV": 5.14}, "fit": "6 cells of Bi₂Te₃(0001) on 2 of Bi₂O₂S(110), with [10-10] along [001], in 96.2 Å² and 210 atoms; the film is strained by +0.8% and −4.9% in the plane and +2.6% along its normal", "values": {"valence_offset_eV": -0.08, "conduction_offset_eV": -1.22, "work_of_separation_J_per_m2": 0.28, "shortest_distance_across_A": 3.24, "interface_dipole_eV": 0.04, "alignment": "between types I and II, as the two valence edges are nearly level"}, "standard_errors": {}, "definitions": {"valence_offset_eV": "The film's valence edge less the substrate's.", "conduction_offset_eV": "The film's conduction edge less the substrate's.", "work_of_separation_J_per_m2": "The energy to part the interface into two relaxed slabs, with the film still strained.", "shortest_distance_across_A": "The shortest distance between an atom of the substrate and one of the film.", "interface_dipole_eV": "How far joining raises the film's levels against the substrate's, from where a common vacuum level puts them."}, "search": ["the learned potential PET-MAD, with D3's dispersion, relaxed 32 placings, and has a work of separation of 0.30 J/m² for this one", "Bi₂O₂S ends, before relaxing and in one cell of its face, in Bi, BiO at 0.5 Å, O at 0.9 Å, S₂ at 1.6 Å", "Bi₂Te₃ ends, before relaxing and in one cell of its face, in Te, Bi at 1.7 Å"], "other_endings": [], "bonding": "shortest distance across 3.24 Å (Te–O, the film's atom first); contacts within 1.17 times their covalent radii and 0.7 Å of both atoms' shortest: none", "structure": {"cell_A": [[7.671, 0.0, 0.0], [0.0, 12.534, 0.0], [0.0, 0.0, 67.2]], "symbols": "Bi O Bi O S S O Bi O Bi Bi O Bi O S S O Bi O Bi Bi O Bi O S S O Bi O Bi Bi O Bi O S S O Bi O Bi Bi O Bi O S S O Bi O Bi Bi O Bi O S S O Bi O Bi Bi O Bi O S S O Bi O Bi Bi O Bi O S S O Bi O Bi Bi O Bi O S S O Bi O Bi Bi O Bi O S S O Bi O Bi Bi O Bi O S S O Bi O Bi Bi O Bi O S S O Bi O Bi Te Bi Te Bi Te Te Bi Te Bi Te Te Bi Te Bi Te Te Bi Te Bi Te Te Bi Te Bi Te Te Bi Te Bi Te Te Bi Te Bi Te Te Bi Te Bi Te Te Bi Te Bi Te Te Bi Te Bi Te Te Bi Te Bi Te Te Bi Te Bi Te Te Bi Te Bi Te Te Bi Te Bi Te Te Bi Te Bi Te Te Bi Te Bi Te Te Bi Te Bi Te Te Bi Te Bi Te", "substrate_atoms": 120, "positions_from_the_learned_potential_A": [[7.52, 1.4, 7.0], [1.91, 2.75, 7.08], [1.89, 7.72, 7.29], [7.67, 8.95, 7.48], [0.01, 5.87, 8.34], [1.98, 12.23, 8.22], [7.66, 2.37, 8.93], [1.89, 3.64, 9.04], [1.91, 8.57, 9.27], [7.66, 9.74, 9.55], [7.65, 0.64, 10.49], [1.92, 1.94, 10.82], [1.91, 6.81, 10.94], [7.67, 8.13, 11.16], [0.0, 4.78, 11.91], [1.92, 11.05, 11.91], [0.0, 1.41, 12.62], [1.92, 2.66, 12.93], [1.92, 7.54, 13.04], [0.0, 8.73, 13.53], [0.0, 12.17, 13.98], [1.92, 0.83, 14.47], [1.92, 5.71, 14.58], [0.0, 6.96, 14.89], [0.0, 3.59, 15.6], [1.92, 9.85, 15.6], [0.0, 0.21, 16.3], [1.92, 1.46, 16.61], [1.92, 6.34, 16.73], [0.0, 7.53, 17.21], [0.0, 10.98, 17.66], [1.92, 12.17, 18.15], [1.92, 4.52, 18.26], [0.0, 5.76, 18.57], [0.0, 2.39, 19.28], [1.92, 8.66, 19.28], [0.0, 11.55, 19.98], [1.92, 0.27, 20.29], [1.92, 5.15, 20.41], [0.0, 6.34, 20.89], [0.0, 9.78, 21.35], [1.92, 10.97, 21.83], [1.92, 3.32, 21.94], [0.0, 4.57, 22.25], [7.67, 1.19, 22.82], [1.92, 7.37, 22.94], [0.0, 10.39, 23.7], [1.92, 11.71, 23.93], [1.92, 4.03, 24.05], [0.01, 5.35, 24.38], [7.67, 8.78, 25.36], [1.92, 9.94, 25.58], [1.93, 2.36, 25.83], [0.01, 3.62, 25.93], [0.03, 0.12, 26.51], [1.92, 6.31, 26.66], [7.66, 9.58, 27.4], [1.91, 10.83, 27.58], [1.94, 3.26, 27.77], [0.04, 4.62, 27.87], [3.69, 1.4, 7.0], [5.75, 2.75, 7.08], [5.72, 7.72, 7.29], [3.83, 8.95, 7.48], [3.85, 5.87, 8.34], [5.81, 12.23, 8.22], [3.83, 2.37, 8.93], [5.73, 3.64, 9.04], [5.75, 8.57, 9.27], [3.82, 9.74, 9.55], [3.81, 0.64, 10.49], [5.75, 1.94, 10.82], [5.75, 6.81, 10.94], [3.83, 8.13, 11.16], [3.84, 4.78, 11.91], [5.75, 11.05, 11.91], [3.84, 1.41, 12.62], [5.75, 2.66, 12.93], [5.75, 7.54, 13.04], [3.84, 8.73, 13.53], [3.84, 12.17, 13.98], [5.75, 0.83, 14.47], [5.75, 5.71, 14.58], [3.84, 6.96, 14.89], [3.84, 3.59, 15.6], [5.75, 9.85, 15.6], [3.84, 0.21, 16.3], [5.75, 1.46, 16.61], [5.75, 6.34, 16.73], [3.84, 7.53, 17.21], [3.84, 10.98, 17.66], [5.75, 12.17, 18.15], [5.75, 4.52, 18.26], [3.84, 5.76, 18.57], [3.84, 2.39, 19.28], [5.75, 8.66, 19.28], [3.84, 11.55, 19.98], [5.75, 0.27, 20.29], [5.75, 5.15, 20.41], [3.84, 6.34, 20.89], [3.84, 9.78, 21.35], [5.75, 10.97, 21.83], [5.75, 3.32, 21.94], [3.84, 4.57, 22.25], [3.83, 1.18, 22.82], [5.75, 7.37, 22.94], [3.83, 10.39, 23.7], [5.76, 11.7, 23.93], [5.76, 4.02, 24.06], [3.84, 5.35, 24.37], [3.84, 8.78, 25.36], [5.75, 9.95, 25.57], [5.77, 2.39, 25.84], [3.85, 3.62, 25.94], [3.82, 0.11, 26.5], [5.76, 6.31, 26.64], [3.85, 9.57, 27.4], [5.74, 10.83, 27.58], [5.77, 3.28, 27.79], [3.88, 4.63, 27.87], [3.16, 10.08, 60.2], [4.49, 12.17, 58.45], [5.83, 10.08, 56.35], [3.34, 10.07, 54.27], [4.65, 12.16, 52.51], [5.81, 10.08, 49.41], [7.12, 12.16, 47.64], [4.59, 12.16, 45.56], [5.9, 10.07, 43.47], [7.21, 12.16, 41.71], [4.53, 12.16, 38.61], [5.84, 10.07, 36.85], [3.37, 10.08, 34.75], [4.74, 12.18, 32.67], [6.04, 10.05, 30.96], [3.16, 1.72, 60.2], [4.49, 3.81, 58.45], [5.83, 1.72, 56.35], [3.34, 1.72, 54.27], [4.65, 3.81, 52.51], [5.81, 1.72, 49.41], [7.12, 3.81, 47.64], [4.59, 3.81, 45.56], [5.9, 1.72, 43.47], [7.21, 3.81, 41.71], [4.53, 3.81, 38.61], [5.84, 1.72, 36.85], [3.36, 1.72, 34.76], [4.73, 3.78, 32.68], [6.03, 1.71, 30.87], [6.99, 12.17, 60.2], [0.65, 1.72, 58.45], [2.0, 12.17, 56.35], [7.18, 12.16, 54.27], [0.82, 1.72, 52.51], [1.97, 12.16, 49.41], [3.29, 1.72, 47.64], [0.76, 1.72, 45.56], [2.06, 12.16, 43.47], [3.37, 1.72, 41.71], [0.7, 1.72, 38.61], [2.01, 12.16, 36.85], [7.21, 12.15, 34.75], [0.81, 1.71, 32.69], [2.21, 12.19, 30.94], [3.16, 5.9, 60.2], [4.49, 7.99, 58.45], [5.83, 5.9, 56.35], [3.34, 5.9, 54.27], [4.65, 7.99, 52.51], [5.81, 5.9, 49.41], [7.12, 7.99, 47.64], [4.59, 7.99, 45.56], [5.9, 5.9, 43.47], [7.21, 7.99, 41.71], [4.53, 7.99, 38.61], [5.84, 5.9, 36.85], [3.36, 5.89, 34.74], [4.65, 7.98, 32.66], [6.01, 5.89, 30.93], [6.99, 3.81, 60.2], [0.65, 5.9, 58.45], [2.0, 3.81, 56.35], [7.18, 3.81, 54.27], [0.82, 5.9, 52.51], [1.97, 3.81, 49.41], [3.29, 5.9, 47.64], [0.76, 5.9, 45.56], [2.06, 3.81, 43.47], [3.37, 5.9, 41.71], [0.7, 5.9, 38.61], [2.01, 3.81, 36.85], [7.21, 3.82, 34.74], [0.88, 5.94, 32.68], [2.18, 3.81, 30.99], [6.99, 7.99, 60.2], [0.65, 10.08, 58.45], [2.0, 7.99, 56.35], [7.18, 7.99, 54.27], [0.82, 10.08, 52.51], [1.97, 7.99, 49.41], [3.29, 10.07, 47.64], [0.76, 10.08, 45.56], [2.06, 7.99, 43.47], [3.37, 10.08, 41.71], [0.7, 10.08, 38.61], [2.01, 7.99, 36.85], [7.18, 8.0, 34.76], [0.93, 10.05, 32.66], [2.2, 7.98, 30.84]], "relaxed_positions_A": [[7.52, 1.4, 7.0], [1.91, 2.75, 7.08], [1.89, 7.72, 7.29], [7.67, 8.95, 7.48], [0.01, 5.87, 8.34], [1.98, 12.23, 8.22], [7.66, 2.37, 8.93], [1.89, 3.64, 9.04], [1.91, 8.57, 9.27], [7.66, 9.74, 9.55], [7.65, 0.64, 10.49], [1.92, 1.94, 10.82], [1.91, 6.81, 10.94], [7.67, 8.13, 11.16], [0.0, 4.78, 11.91], [1.92, 11.05, 11.91], [0.0, 1.41, 12.62], [1.92, 2.66, 12.93], [1.92, 7.54, 13.04], [0.0, 8.73, 13.53], [0.0, 12.17, 13.98], [1.92, 0.83, 14.47], [1.92, 5.71, 14.58], [0.0, 6.96, 14.89], [0.0, 3.59, 15.6], [1.92, 9.85, 15.6], [0.0, 0.21, 16.3], [1.92, 1.46, 16.61], [1.92, 6.34, 16.73], [0.0, 7.53, 17.21], [0.0, 10.98, 17.66], [1.92, 12.17, 18.15], [1.92, 4.52, 18.26], [0.0, 5.76, 18.57], [0.0, 2.39, 19.28], [1.92, 8.66, 19.28], [0.0, 11.55, 19.98], [1.92, 0.27, 20.29], [1.92, 5.15, 20.41], [0.0, 6.34, 20.89], [0.0, 9.78, 21.35], [1.92, 10.97, 21.83], [1.92, 3.32, 21.94], [0.0, 4.57, 22.25], [7.67, 1.19, 22.86], [1.92, 7.34, 22.99], [-0.0, 10.39, 23.72], [1.92, 11.7, 23.92], [1.92, 4.03, 24.06], [0.01, 5.33, 24.37], [7.66, 8.79, 25.36], [1.91, 9.93, 25.6], [1.94, 2.36, 25.84], [0.0, 3.6, 25.95], [0.02, 0.1, 26.59], [1.92, 6.27, 26.75], [7.65, 9.55, 27.41], [1.91, 10.79, 27.6], [1.93, 3.22, 27.79], [0.07, 4.58, 27.89], [3.69, 1.4, 7.0], [5.75, 2.75, 7.08], [5.72, 7.72, 7.29], [3.83, 8.95, 7.48], [3.85, 5.87, 8.34], [5.81, 12.23, 8.22], [3.83, 2.37, 8.93], [5.73, 3.64, 9.04], [5.75, 8.57, 9.27], [3.82, 9.74, 9.55], [3.81, 0.64, 10.49], [5.75, 1.94, 10.82], [5.75, 6.81, 10.94], [3.83, 8.13, 11.16], [3.84, 4.78, 11.91], [5.75, 11.05, 11.91], [3.84, 1.41, 12.62], [5.75, 2.66, 12.93], [5.75, 7.54, 13.04], [3.84, 8.73, 13.53], [3.84, 12.17, 13.98], [5.75, 0.83, 14.47], [5.75, 5.71, 14.58], [3.84, 6.96, 14.89], [3.84, 3.59, 15.6], [5.75, 9.85, 15.6], [3.84, 0.21, 16.3], [5.75, 1.46, 16.61], [5.75, 6.34, 16.73], [3.84, 7.53, 17.21], [3.84, 10.98, 17.66], [5.75, 12.17, 18.15], [5.75, 4.52, 18.26], [3.84, 5.76, 18.57], [3.84, 2.39, 19.28], [5.75, 8.66, 19.28], [3.84, 11.55, 19.98], [5.75, 0.27, 20.29], [5.75, 5.15, 20.41], [3.84, 6.34, 20.89], [3.84, 9.78, 21.35], [5.75, 10.97, 21.83], [5.75, 3.32, 21.94], [3.84, 4.57, 22.25], [3.84, 1.19, 22.86], [5.75, 7.33, 22.99], [3.83, 10.39, 23.72], [5.75, 11.7, 23.92], [5.76, 4.02, 24.06], [3.84, 5.34, 24.36], [3.84, 8.79, 25.36], [5.75, 9.94, 25.58], [5.77, 2.37, 25.85], [3.85, 3.6, 25.95], [3.81, 0.1, 26.58], [5.76, 6.27, 26.73], [3.85, 9.55, 27.41], [5.74, 10.82, 27.58], [5.76, 3.23, 27.82], [3.9, 4.6, 27.89], [3.15, 10.08, 60.19], [4.48, 12.17, 58.44], [5.82, 10.08, 56.34], [3.33, 10.07, 54.26], [4.65, 12.16, 52.5], [5.8, 10.07, 49.4], [7.11, 12.16, 47.63], [4.59, 12.16, 45.55], [5.89, 10.07, 43.46], [7.2, 12.16, 41.7], [4.52, 12.16, 38.6], [5.84, 10.07, 36.84], [3.36, 10.08, 34.75], [4.73, 12.19, 32.66], [6.04, 10.05, 30.97], [3.15, 1.72, 60.19], [4.48, 3.81, 58.44], [5.82, 1.72, 56.34], [3.33, 1.72, 54.26], [4.65, 3.81, 52.5], [5.8, 1.72, 49.4], [7.11, 3.81, 47.63], [4.59, 3.81, 45.55], [5.89, 1.72, 43.46], [7.2, 3.81, 41.7], [4.52, 3.81, 38.6], [5.84, 1.72, 36.84], [3.35, 1.72, 34.75], [4.71, 3.79, 32.66], [6.02, 1.71, 30.85], [6.99, 12.17, 60.19], [0.64, 1.72, 58.44], [1.99, 12.17, 56.34], [7.17, 12.16, 54.26], [0.81, 1.72, 52.5], [1.97, 12.16, 49.4], [3.28, 1.72, 47.63], [0.75, 1.72, 45.55], [2.06, 12.16, 43.46], [3.37, 1.72, 41.7], [0.69, 1.72, 38.6], [2.0, 12.16, 36.84], [7.2, 12.15, 34.75], [0.81, 1.71, 32.69], [2.2, 12.2, 30.94], [3.15, 5.9, 60.19], [4.48, 7.99, 58.44], [5.82, 5.9, 56.34], [3.33, 5.9, 54.26], [4.65, 7.99, 52.5], [5.8, 5.9, 49.4], [7.11, 7.99, 47.63], [4.59, 7.99, 45.55], [5.89, 5.9, 43.46], [7.2, 7.99, 41.7], [4.52, 7.99, 38.6], [5.84, 5.9, 36.84], [3.35, 5.88, 34.74], [4.66, 7.98, 32.68], [6.0, 5.91, 30.92], [6.99, 3.81, 60.19], [0.64, 5.9, 58.44], [1.99, 3.81, 56.34], [7.17, 3.81, 54.26], [0.81, 5.9, 52.5], [1.97, 3.81, 49.4], [3.28, 5.9, 47.63], [0.75, 5.9, 45.55], [2.06, 3.81, 43.46], [3.37, 5.9, 41.7], [0.69, 5.9, 38.6], [2.0, 3.81, 36.84], [7.19, 3.82, 34.75], [0.87, 5.92, 32.67], [2.16, 3.8, 30.97], [6.99, 7.99, 60.19], [0.64, 10.08, 58.44], [1.99, 7.99, 56.34], [7.17, 7.98, 54.26], [0.81, 10.07, 52.5], [1.97, 7.99, 49.4], [3.28, 10.07, 47.63], [0.75, 10.07, 45.55], [2.06, 7.98, 43.46], [3.37, 10.07, 41.7], [0.69, 10.07, 38.6], [2.0, 7.99, 36.84], [7.18, 8.0, 34.76], [0.92, 10.06, 32.66], [2.19, 7.98, 30.85]], "largest_force_eV_per_A": 0.059}, "notes_on_the_results": {"warnings": ["Spin–orbit coupling may close or invert Bi₂Te₃'s gap, so its edges may be out by a few tenths of an eV.", "The comparison with measurements had no search of the whole zone, and took every spin–orbit shift from r²SCAN, so it doesn't test how the edges of Bi₂O₂S and Bi₂Te₃ are found here."]}, "run_times": ["structure search with the learned potential PET-MAD and D3 (210 atoms): 384 s on 16 vCPUs (AMD EPYC).", "r²SCAN+rVV10 potentials and edges of a bulk crystal in our DFT code, 2 runs (5 to 10 atoms): 5 to 7 s each on 16 vCPUs (AMD EPYC).", "HSE06 band edges of a bulk crystal in our DFT code, 2 runs (5 to 10 atoms): 10 to 12 s each on 16 vCPUs (AMD EPYC).", "r²SCAN+rVV10 relaxation of a slab in our DFT code, 3 runs (90 to 210 atoms): 82 to 687 s each on 16 vCPUs (AMD EPYC, Intel Xeon).", "r²SCAN+rVV10 single point of a slab in our DFT code (210 atoms): 448 s on 60 vCPUs (Intel Xeon).", "r²SCAN+rVV10 single point of a slab in our DFT code, 2 runs (90 to 120 atoms): 97 to 104 s each on 16 vCPUs (AMD EPYC).", "HSE06 band edges of Bi₂O₂S, at listed points and over the zone, in our DFT code (10 atoms): 16 s on 16 vCPUs (AMD EPYC).", "HSE06 band edges of Bi₂O₂S over the zone, without and with spin–orbit coupling, each started from r²SCAN, in our DFT code (10 atoms): 203 s on 16 vCPUs (Intel Xeon).", "HSE06 band edges of Bi₂Te₃, at listed points and over the zone, in our DFT code (5 atoms): 14 s on 16 vCPUs (AMD EPYC).", "HSE06 band edges of Bi₂Te₃ over the zone, without and with spin–orbit coupling, each started from r²SCAN, in our DFT code (5 atoms): 174 s on 16 vCPUs (Intel Xeon)."]}